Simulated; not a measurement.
{"formula": "MgThN2", "space_group": "Pnma", "property": "band gap", "method": {"name": "HSE06, without phonons or spin–orbit coupling, but for the values that name the coupling", "program": "dft", "known_error": "In our tests on 150 semiconductors to which it gave 1 to 4 eV, HSE06 missed the measured gap by 0.3 eV on average, and was up to about 1 eV too narrow in ionic ones."}, "notes": ["HSE06's band edges were sought on its k-mesh, at points where the ground state's bands lie at or near their edges, and where its own levels pointed to a narrower gap. So a place that symmetry doesn't fix is usually taken from those bands, and is only rough.", "The change that spin–orbit coupling makes to the gap is from HSE06 made self-consistent with it.", "Coordinates of k are in the reciprocal axes of the conventional cell."], "structure": {"cell": {"a": 5.778, "b": 3.419, "c": 11.246}, "sites": [["Mg", "4c", 0.102, 0.25, 0.1012], ["Th", "4c", 0.398, 0.25, 0.8562], ["N", "4c", 0.2471, 0.25, 0.511], ["N", "4c", 0.3665, 0.25, 0.2497]], "relaxed_in": "r²SCAN", "starting_structure": "a guess, made by putting other elements into another crystal's structure, and relaxing or resizing it with learned potentials"}, "values": {"band_gap_eV": 1.16, "gap_type": "indirect", "valence_top_at": "near k = (0, 0.45, 0)", "conduction_bottom_at": "Γ", "least_direct_gap_eV": 1.25, "least_direct_gap_at": "Γ", "band_gap_with_spin_orbit_eV": 1.13, "least_direct_gap_with_spin_orbit_eV": 1.23}, "ground_state": {"method": "r²SCAN", "program": "dft", "energy_above_hull_meV_per_atom": 0, "band_gap_eV": 0.76, "band_gap_with_spin_orbit_eV": 0.73, "magnetic_order": "none"}, "run_times": {"this_property": ["HSE06 single point with band energies, 2 runs (16 atoms, bands at 1 k-point): 7 s (20 k-points) and 40 s (64 k-points) on 16 vCPUs.", "HSE06+SOC single point with band energies (16 atoms, 20 k-points, bands at 1 k-point): 44 s on 16 vCPUs (AMD EPYC).", "Together these used 24 vCPU-minutes."]}}